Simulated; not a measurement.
{"formula": "Ta2Ni9Au", "space_group": "P4/mmm", "property": "plasma frequency and Fermi velocity", "method": {"name": "r²SCAN", "program": "The DFT code and BoltzTraP2 26.3.1", "known_error": "In our tests on 28 metals, its plasma frequencies missed the measured ones by 13% in the median and were mostly too high, most of all in the magnets Fe and FeSn, at 1.7 and 2.6 times the measured."}, "notes": ["BoltzTraP2 interpolated the bands from 889 irreducible k-points. The sums over the Fermi surface are at 300 K, without spin–orbit coupling. The plasma frequency is Drude's, unscreened. All electrons are taken to have one mean free path λ, which isn't calculated. Correlations that make electrons heavier are left out.", "These are the figures of the magnetic order that is given, and can change much with that order."], "caution": "The crystal's structure or ground state is in some doubt; see the notes after the results.", "structure": {"cell": {"a": 3.638, "c": 10.949}, "sites": [["Ta", "2g", 0, 0, 0.3294], ["Ni", "1c", 0.5, 0.5, 0], ["Ni", "2e", 0, 0.5, 0.5], ["Ni", "2h", 0.5, 0.5, 0.3377], ["Ni", "4i", 0, 0.5, 0.1739], ["Au", "1a", 0, 0, 0]], "relaxed_in": "r²SCAN", "starting_structure": "a guess, made by putting other elements into a known structure and scaling its cell"}, "values": {"plasma_frequency_eV": 2.8, "rms_fermi_velocity_1e5_m_per_s": 3.9, "resistivity_times_mean_free_path_1e-16_ohm_m2": 26.4, "lowest_plasma_frequency_eV": 1.73, "highest_plasma_frequency_eV": 3.2, "resistivity_times_mean_free_path_along_best_axis_1e-16_ohm_m2": 20.6, "resistivity_times_mean_free_path_along_worst_axis_1e-16_ohm_m2": 60.3, "spin_polarisation_of_current_percent": -4}, "ground_state": {"method": "r²SCAN", "program": "dft", "energy_above_hull_meV_per_atom": 32, "magnetic_order": "ferromagnetic", "kind_of_order_is_decided_in_this_method": false}, "notes_on_the_results": {"notes": ["The plasma frequency is 3.20 eV in the ab plane and 1.73 along c, with a root mean square of 2.80.", "The resistivity times λ is 20.6 × 10⁻¹⁶ Ω m² in the ab plane and 60.3 along c, with a harmonic mean of 26.4.", "The mean plasma frequency is 1.94 eV for the majority spin and 2.02 eV for the minority spin, which add in squares. In these sums the two spins have 0.11 and 0.13 states per eV and atom, with root-mean-square velocities of 4.01 and 3.80 × 10⁵ m/s. With one relaxation time, the current's spin polarisation is 4%, in favour of the minority spin.", "The remaining notes are on the crystal's structure and ground state.", "The magnetic order is undecided, since the lowest states are too close to rank with confidence. DFT often gives a metal weak moments that the real one lacks, so this one's may not be real."]}, "run_times": {"this_property": ["r²SCAN single point with band energies, 9 runs (12 atoms, 784 k-points, spin-polarised): from 15 s (bands at 60 k-points) to 52 s (bands at 320 k-points) on 16 vCPUs (AMD EPYC), summing to 5.1 min.", "BoltzTraP2, band interpolation and Boltzmann transport, 4 runs (12 atoms, 16 bands): from 6 s (60 irreducible k-points) to 20 s (889 irreducible k-points) on 4 vCPUs (Intel Xeon), summing to 44 s.", "Together these used 84 vCPU-minutes."]}}